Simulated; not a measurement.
{"formula": "Ti2Ru3Ga", "space_group": "P-3m1", "property": "Bader charges", "method": {"name": "r²SCAN, with Bader's analysis of the density", "program": "our DFT code", "known_error": "In our tests on over 100 crystals, our DFT code's and VASP's mean charges of an element differed by 0.01 e in the median, and by about 0.3 e at most, in perchlorates, where our DFT code's match a calculation with all the electrons."}, "notes": ["Sites are numbered by element in the order of the structure's list, and are given only where an element's atoms differ by 0.05 e or more.", "A Bader charge is not an oxidation state: in a salt it's usually smaller, and in an alloy it also counts how the atoms share the space.", "Our own script averages the atoms' charges, and gives any maximum of the density on a bond between two like atoms of a non-metal or metalloid to those atoms.", "Electrons between the atoms, as in an electride, count as an atom's unless the density has a maximum there."], "structure": {"cell": {"a": 4.306, "c": 10.503}, "sites": [["Ti", "1a", 0, 0, 0], ["Ti", "1b", 0, 0, 0.5], ["Ti", "2d", "1/3", "2/3", 0.176], ["Ru", "2c", 0, 0, 0.2468], ["Ru", "2d", "1/3", "2/3", 0.4182], ["Ru", "2d", "1/3", "2/3", 0.9176], ["Ga", "2d", "1/3", "2/3", 0.6666]], "relaxed_in": "r²SCAN", "starting_structure": "a guess, made by putting other elements into another crystal's structure, and relaxing or resizing it with learned potentials"}, "values": {"mean_charges_e": {"Ti": 1.46, "Ru": -1.07, "Ga": 0.29}, "charges_of_unlike_sites_e": {"Ru1": -1.07, "Ru2": -0.93, "Ru3": -1.2}, "mean_basin_volumes_Å3": {"Ti": 8.9, "Ru": 18.2, "Ga": 12.0}}, "ground_state": {"method": "r²SCAN", "program": "our DFT code", "energy_above_hull_meV_per_atom": 0, "magnetic_order": "none"}, "run_times": {"this_property": ["Our DFT code, r²SCAN single point with Bader charges (12 atoms, 576 k-points): 36 s on 4 vCPUs (AMD EPYC)."]}}